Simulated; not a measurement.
{"formula": "NaVOF4", "space_group": "P2_1/c", "property": "Bader charges", "method": {"name": "r²SCAN, with Bader's analysis of the density", "program": "our DFT code", "known_error": "In our tests on over 100 crystals, our DFT code's and VASP's mean charges of an element differed by 0.01 e in the median, and by about 0.3 e at most, in perchlorates, where our DFT code's match a calculation with all the electrons."}, "notes": ["Sites are numbered by element in the order of the structure's list, and are given only where an element's atoms differ by 0.05 e or more.", "A Bader charge is not an oxidation state: in a salt it's usually smaller, and in an alloy it also counts how the atoms share the space.", "Our own script averages the atoms' charges, and gives any maximum of the density on a bond between two like atoms of a non-metal or metalloid to those atoms.", "The remaining notes are on the crystal's structure and ground state.", "In a chromate or an alkali metal's vanadate, the gap in r²SCAN can be too wide, as four were by 15 to 23% in our tests."], "structure": {"cell": {"a": 5.612, "b": 5.009, "c": 13.407, "beta": 101.17}, "sites": [["Na", "4e", 0.1668, 0.1358, 0.3722], ["V", "4e", 0.3279, 0.1269, 0.144], ["O", "4e", 0.1656, 0.6104, 0.5938], ["F", "4e", 0.1073, 0.1869, 0.7007], ["F", "4e", 0.289, 0.1318, 0.5433], ["F", "4e", 0.3795, 0.5434, 0.3814], ["F", "4e", 0.432, -0.0059, 0.2746]], "relaxed_in": "r²SCAN", "starting_structure": "a guess, made by putting other elements into another crystal's structure, and relaxing or resizing it with learned potentials"}, "values": {"mean_charges_e": {"Na": 0.92, "V": 2.46, "O": -0.7, "F": -0.67}, "charges_of_unlike_sites_e": {"F1": -0.68, "F2": -0.65, "F3": -0.64, "F4": -0.71}, "mean_basin_volumes_Å3": {"Na": 8.7, "V": 6.3, "O": 16.9, "F": 15.1}}, "ground_state": {"method": "r²SCAN", "program": "our DFT code", "energy_above_hull_meV_per_atom": 0, "magnetic_order": "none"}, "run_times": {"this_property": ["Our DFT code, r²SCAN single point with Bader charges (28 atoms, 112 k-points): 21 s on 16 vCPUs (Intel Xeon)."]}}